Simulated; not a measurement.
{"formula": "Y11Ir5O28", "space_group": "P1", "property": "Bader charges", "method": {"name": "r²SCAN, with Bader's analysis of the density", "program": "our DFT code", "known_error": "In our tests on over 100 crystals, our DFT code's and VASP's mean charges of an element differed by 0.01 e in the median, and by about 0.3 e at most, in perchlorates, where our DFT code's match a calculation with all the electrons."}, "notes": ["Sites are numbered by element in the order of the structure's list, and are given only where an element's atoms differ by 0.05 e or more.", "A Bader charge is not an oxidation state: in a salt it's usually smaller, and in an alloy it also counts how the atoms share the space.", "Our own script averages the atoms' charges, and gives any maximum of the density on a bond between two like atoms of a non-metal or metalloid to those atoms.", "Electrons between the atoms, as in an electride, count as an atom's unless the density has a maximum there.", "The values leave out spin–orbit coupling.", "The remaining notes are on the crystal's structure and ground state.", "Without a U, r²SCAN can turn an insulating oxide or halide with moments into a metal.", "The magnetic orders were compared without spin–orbit coupling, which is strong on Ir, and can change which is lowest.", "r²SCAN can give a metal moments that are too large, or that the real one lacks, and can choose the wrong order."], "caution": "The crystal's structure or ground state is in some doubt; see the notes after the results.", "values": {"mean_charges_e": {"Y": 2.25, "Ir": 1.98, "O": -1.24}, "charges_of_unlike_sites_e": {"Ir1": 1.95, "Ir2": 1.99, "Ir3": 1.86, "Ir4": 2.04, "Ir5": 2.04, "O1": -1.26, "O2": -1.25, "O3": -1.08, "O4": -1.24, "O5": -1.22, "O6": -1.44, "O7": -1.3, "O8": -1.43, "O9": -1.46, "O10": -1.1, "O11": -1.09, "O12": -1.03, "O13": -1.21, "O14": -1.24, "O15": -1.25, "O16": -1.23, "O17": -1.04, "O18": -1.08, "O19": -1.08, "O20": -1.47, "O21": -1.44, "O22": -1.29, "O23": -1.44, "O24": -1.22, "O25": -1.08, "O26": -1.17, "O27": -1.26, "O28": -1.26}, "mean_basin_volumes_Å3": {"Y": 12.3, "Ir": 12.2, "O": 13.0}}, "structure": {"cell": {"a": 6.387, "b": 7.31, "c": 12.707, "alpha": 106.58, "beta": 100.14, "gamma": 89.99}, "sites": [["Y", "1a", 0, 0, 0], ["Y", "1a", 0.004, 0.0183, 0.5224], ["Y", "1a", 0.0358, 0.5139, 0.033], ["Y", "1a", 0.0406, 0.503, 0.5093], ["Y", "1a", 0.2416, 0.884, 0.7654], ["Y", "1a", 0.3026, 0.3872, 0.7637], ["Y", "1a", 0.503, 0.7653, 0.0247], ["Y", "1a", 0.5197, 0.2618, 0.5149], ["Y", "1a", 0.521, 0.2606, 0.0168], ["Y", "1a", 0.74, 0.1362, 0.2707], ["Y", "1a", 0.801, 0.6356, 0.2671], ["Ir", "1a", 0.2757, 0.8843, 0.2713], ["Ir", "1a", 0.2759, 0.3864, 0.2687], ["Ir", "1a", 0.5211, 0.762, 0.5165], ["Ir", "1a", 0.7647, 0.1333, 0.7635], ["Ir", "1a", 0.7666, 0.6353, 0.762], ["O", "1a", 0.0443, 0.5864, 0.7085], ["O", "1a", 0.0491, 0.1411, 0.7217], ["O", "1a", 0.1634, 0.6153, 0.2303], ["O", "1a", 0.1811, 0.8341, 0.1081], ["O", "1a", 0.181, 0.273, 0.108], ["O", "1a", 0.225, 0.2816, 0.5741], ["O", "1a", 0.2427, 0.8009, 0.577], ["O", "1a", 0.3119, 0.9788, 0.9471], ["O", "1a", 0.3188, 0.4734, 0.9483], ["O", "1a", 0.3693, 0.5041, 0.4318], ["O", "1a", 0.3837, 0.1591, 0.3144], ["O", "1a", 0.4083, 0.9288, 0.4273], ["O", "1a", 0.483, 0.1298, 0.8025], ["O", "1a", 0.489, 0.6815, 0.8112], ["O", "1a", 0.5575, 0.8411, 0.2261], ["O", "1a", 0.5579, 0.3891, 0.2272], ["O", "1a", 0.6315, 0.5966, 0.6071], ["O", "1a", 0.6615, 0.3624, 0.7196], ["O", "1a", 0.6734, 0.0173, 0.6014], ["O", "1a", 0.7174, 0.0405, 0.0849], ["O", "1a", 0.7235, 0.5484, 0.0842], ["O", "1a", 0.7987, 0.7205, 0.4557], ["O", "1a", 0.8191, 0.2401, 0.4604], ["O", "1a", 0.8502, 0.2418, 0.9263], ["O", "1a", 0.8753, 0.9037, 0.8002], ["O", "1a", 0.8819, 0.6758, 0.9173], ["O", "1a", 0.9914, 0.3816, 0.3125], ["O", "1a", 0.9966, 0.9339, 0.3222]], "relaxed_in": "r²SCAN", "starting_structure": "a guess, made by putting other elements into another crystal's structure, and relaxing or resizing it with learned potentials"}, "ground_state": {"method": "r²SCAN", "program": "our DFT code", "energy_above_hull_meV_per_atom": 7, "magnetic_order": "ferrimagnetic", "kind_of_order_is_decided_in_this_method": false}, "notes_on_the_results": {"notes": ["The remaining notes are on the crystal's structure and ground state.", "The magnetic order is undecided, since the lowest states are too close to rank with confidence.", "Spin–orbit coupling takes the ground state's density of states at the Fermi level from 0.12 to 0.15 per eV per atom."]}, "run_times": {"this_property": ["Our DFT code, r²SCAN single point with Bader charges (44 atoms, 192 k-points, spin-polarised): 15 min on 16 vCPUs (AMD EPYC)."]}}